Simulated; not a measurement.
{"film": "amorphous In–Zn oxide (In:Zn = 1:2)", "defect": "a doubly ionised oxygen vacancy", "series": "Oxygen vacancies in whole cells of amorphous In–Ga–Zn oxides, from film to film", "method": "Plane-wave PAW DFT in our DFT code, at the one k-point (¼, ¼, ¼) and at the film's own fixed lattice. r²SCAN found the structures, with the middle of a smooth cutoff at 330 eV in the searches and then at 540 eV. HSE06, DD-PBE0 and HISS are single points at those structures, at 510 eV. DD-PBE0 has 1/ε∞ = 0.249 of exact exchange, by the film's calculated ε∞, and HISS is a double range-separated hybrid. An even number of electrons was relaxed without spin, and then tested for a lower magnetic state in r²SCAN, but not in the hybrids. \"HSE06, relaxed\" has each structure converged again in HSE06. The search alone was at the k-point (½, ½, ½). A site is named by the metals about its O in the perfect film. A vacancy's site is the O's place that is left over when all O are matched to those by the least movement. The vacancy was relaxed at every O, and again with each near O halfway into it. Further starts came from a learned potential, which relaxed nine hard shakes at every O, and annealed the 16 lowest sites for 16 ps at up to 900 K. The neutral vacancy was relaxed at every O and about the lowest ionised forms, with metals drawn together, but had no anneal of its own, which may raise the level. A neutral form counts only if it keeps its electrons, though one that gives them to the conduction band may lie lower. A minimum or a hop wasn't kept if its atoms that move over 0.5 Å (16 or more, for a neutral form) form a chain across the cell, and so join their own images. A glass can relax for good when it's disturbed. So at low or limiting minima the defect was undone and the film relaxed, and any gain of over 0.05 eV was added back there, and at each minimum that is nearer to that film than to the first. That test can miss a gain, so a low site may still owe some of its depth to one. It can also find a gain that a form hadn't taken, which puts that form too high. A vacancy's O was put back in its own place and in other holes, 24 of them for the lowest sites. Hops between those minima were then tried in rounds, the likeliest to carry the flow first, by nudged elastic bands, and each saddle was converged and relaxed down both sides. It gets the lesser of their gains, and lies no lower than either. A converged elastic band also joins its own ends, at its top, and a low one that failed to was run longer, with twice the images. A band can step over a narrow saddle or a gain, or pass through a minimum or a hop that spans the cell, and so may join its ends too low. A minimum's chain across the cell was counted from the first film. But once the search had ended, up to two refused minima of charge +2 were tested further, if they lay over 0.05 eV under the lowest and had no chain as counted from a film that had relaxed for good. Each was kept if it stayed that low after more tests for a gain, and also after allowing for its change against plain vacancies in a cell four times as large. A gain that those tests found was also added back at any kept minimum that is nearer to its film than to every earlier one. The long-range barrier is the top of the lowest way that was found from a site to its own periodic image, over the cell's lowest site, without the zero-point energy. The diffusivity D is that of one defect in equilibrium on the whole periodic network, as the mean of three axes. The search aims at the lowest way in any direction, so D is often that of one channel, which repeats from cell to cell. Rates are from harmonic transition-state theory with quantum modes and no thermal expansion, times Skodje and Truhlar's tunnelling factor for a parabolic barrier. A prefactor is one saddle's rate divided by exp(−barrier/kT), so it includes the zero-point energy, which the barrier leaves out. Every method's rate has r²SCAN's prefactor, in which any other mode within 15 cm⁻¹ of zero counts as 15. The modes are the whole cell's, at the search's settings. A site's share of the time includes its vibrations' free energy, and a rate from the lowest site counts only for that site's share. Only the sites and saddles that matter most were converged at 540 eV, and have their own hybrids and modes. The rest keep the search's energies, moved as those moved on average, though a hybrid can reorder them by a few tenths of an eV. A linear fit of ours, of the hybrids' energies to interatomic distances, then picked any further minima of charge +2 that a hybrid might put under the lowest, and up to three of those were converged too. One was passed over if it lay in another relaxed film, or if its own or a neighbour's undoing showed a gain in r²SCAN, or by that fit one of over half its depth in a hybrid. No value is the fit's. It also picked saddles to converge, where their assumed heights made a hybrid's way across seem too low or too high. A step's free energy is never taken as lower than that of either end. Where unconverged minima more than halved D in that way, the weightiest were converged too. A missed hop would make D too low, and a missed deeper site too high. A real film also has rarer and deeper sites than one cell, and other defects that trap, so fewer defects should move more slowly there. A formation energy has the Fermi level at the same method's conduction edge, with the atoms at rest, counts O from ½O₂ and H from ½H₂, and has Kumagai and Oba's correction for a charge's images, as the mean over the cell's converged structures at that charge. The level is the Fermi level at which the lowest forms that were found at the two charges tie, wherever they lie in the cell. It's counted from that edge, so one in the gap is negative. D is the vacancy's, as the net flow of O that it carries, and not a tracer's. D at the edge is for the Fermi level at the conduction edge, if the ionised vacancy freely becomes the cell's lowest neutral one, which is assumed not to move. That one's hops would raise it, and a lower neutral form would lower it. It leaves out the charge +1, and the change in vibrations between those two. In, Ga and Zn count as bonded to O within 2.65, 2.35 and 2.5 Å, and to H within 2.45, 2.2 and 2.25. A bond to O is broken or made if it passes that by 0.15 Å on both sides.", "film's_making": "The film is modelled by 7 cubic, periodic and stoichiometric cells of 156 atoms, with no surface and no hydrogen of their own. A learned potential cooled each from a melt, at 10 K/ps from 1,900 to 700 K, at no pressure. 1 more of this film's cells was dropped for beginning to crystallise. r²SCAN relaxed the cells to zero pressure, though a cube keeps a shear stress of about 1 GPa, and aged them: it put a vacancy (neutral, and +2) or a proton at each O, or a hydride beside each metal atom, relaxed, undid that and relaxed again, and kept any form that was over 0.04 eV lower with no O–O or metal–metal bond. A wider search can still find lower ones. A sputtered or ALD film isn't made so, and its structure may differ.", "known_errors": "An ionised vacancy's change fills much of so small a cell, so one cell's figures are rough. In six cells of different compositions, r²SCAN's search went on with more starts at every O, about 65% more hops and a longer anneal at 1,000 K. That found a lower way across in three, by 0.10 to 0.32 eV, and moved the barrier by 0.13 eV (root mean square; 9%) and D at 300 °C by 0.9 of a decade. In 12 cells the lowest site and the two weightiest saddles were converged again in a cell eight times as large, in r²SCAN at the lower cutoff and with no new search. The heights of 19 saddles moved by 0.27 eV (root mean square; 19% of the mean barrier), and by up to 0.8, while 5 didn't converge. None of those cells was of lowered density. A minimum that is nearer to several relaxed films than to the first takes the greatest of their gains, which may be too much. At the search's own sites every method takes r²SCAN's gain, which the lowest has in about a third of the cells. Some of a site's depth in a hybrid may be a gain of the film's that r²SCAN lacks. The remaining tests were of single hops in such films. At the full cutoff and with opposite finite differences, 12 hops' r²SCAN prefactors moved by 0.08 of a decade (root mean square; 20%), but the harmonic approximation itself wasn't tested. At the same structures, 31 r²SCAN barriers differed in VASP by 0.05 eV (root mean square; 6%). Against the RPA at the same structures, 36 barriers of defects with H were on average 12% lower in r²SCAN, and 7 to 8% in HSE06 and DD-PBE0, while HISS's scattered by 12%. For 24 of bare vacancies, the root mean square difference was 5% in HSE06 and DD-PBE0, 10% in r²SCAN and 14% in HISS.", "lab_check": "We found no measured barrier or rate that is known to be this defect's, so these values are unchecked. Models of films' anneals and transistors' drift that were built on like calculations have missed their tests against measurements.", "cell": {"name": "cell 7", "atoms": "In24 Zn48 O84", "side_Å": 12.44, "film's_density_g/cm³": 6.17, "defects_per_cm³": "5e+20"}, "search": "609 relaxations and 630 tried hops gave 567 minima and 329 saddles that were kept. Of those, 8 sites and 16 tops were converged at 540 eV and kept, which in r²SCAN at 300 °C have 76% of the defect's time and 37% of the resistance. The main ones are given.", "lowest_sites": [{"site": "O 140 (In2Zn2)", "film's_change": {"furthest_move": "Zn by 1.29 Å", "move_over_0.5_Å": "8 Zn, 7 O and 1 In", "bonds_broken": "2 In–O and 7 Zn–O", "bonds_made": "2 In–O and 8 Zn–O"}, "over_the_lowest_eV": {"r²SCAN": 0.0, "HSE06": 0.0, "DD-PBE0": 0.0, "HISS": 0.0, "HSE06, relaxed": 0.0}, "share_of_the_defect's_time_in_r²SCAN": {"100 °C": "22%", "400 °C": "7%"}, "notes": ["Here or in a minimum beside it the film itself has relaxed for good, for which 0.13 eV, from the search, was added to every method's energy."]}, {"site": "O 90 (In2Zn2)", "film's_change": {"furthest_move": "Zn by 1.39 Å", "move_over_0.5_Å": "2 Zn, 3 O and 2 In", "bonds_broken": "2 In–O and 2 Zn–O", "bonds_made": "1 In–O and 2 Zn–O"}, "over_the_lowest_eV": {"r²SCAN": 0.06, "HSE06": 0.04, "DD-PBE0": 0.03, "HISS": 0.14, "HSE06, relaxed": 0.04}, "share_of_the_defect's_time_in_r²SCAN": {"100 °C": "2%", "400 °C": "1%"}}], "lowest_way_across_in_r²SCAN": {"steps": 12, "sites": "O 79 (InZn3), O 73 (InZn3), O 117 (InZn3), O 125 (In2Zn2), O 79 (InZn3)"}, "limiting_steps": [{"step": "O moves into the vacancy", "top": "a saddle", "sites": ["In2Zn2", "InZn3"], "O_moves_Å": 2.06, "film's_change": {"furthest_move": "O by 2.06 Å", "move_over_0.5_Å": "5 O and 4 Zn", "bonds_broken": "1 In–O and 4 Zn–O", "bonds_made": "3 In–O and 5 Zn–O"}, "moving_O's_metals": "Zn at 1.87 Å (3 O), Zn at 1.94 Å (4 O), In at 2.17 Å (6 O), In at 2.65 Å (6 O)", "atoms_within_3.5_Å_of_the_moving_O_xyz": "O 0.00 0.00 0.00; Zn 1.68 0.77 0.24; Zn -0.46 -1.68 -0.84; In -1.81 0.44 1.12; O -0.31 -0.20 2.54; O -2.30 -1.18 -0.41; In 1.05 -1.79 1.65; O 2.14 -1.84 -0.43; O 0.06 -1.23 -2.68; O 1.64 2.25 1.52; O 2.84 0.81 -1.27; Zn -0.38 0.57 -3.31; Zn 0.94 1.17 3.10; O -1.37 2.77 1.57; O 2.55 -0.54 2.33", "imaginary_wavenumber_cm⁻¹": 107, "over_the_lowest_site_eV": {"r²SCAN": 1.11, "HSE06": 1.42, "DD-PBE0": 1.42, "HISS": 1.83, "HSE06, relaxed": 1.42}, "prefactor_from_r²SCAN's_lowest_site_THz": {"100 °C": 3400.0, "200 °C": 2400.0, "300 °C": 2000.0, "400 °C": 1700.0}, "share_of_the_network's_resistance_in_r²SCAN": {"100 °C": "54%", "400 °C": "27%"}, "sets_the_barrier_in": ["r²SCAN"]}, {"step": "O moves into the vacancy", "top": "a saddle", "sites": ["InZn3", "Zn4"], "O_moves_Å": 1.71, "film's_change": {"furthest_move": "O by 2.72 Å", "move_over_0.5_Å": "2 O and 3 Zn", "bonds_broken": "4 Zn–O", "bonds_made": "1 In–O and 6 Zn–O"}, "moving_O's_metals": "Zn at 1.94 Å (4 O), Zn at 1.96 Å (4 O), In at 2.06 Å (6 O), Zn at 2.27 Å (5 O)", "atoms_within_3.5_Å_of_the_moving_O_xyz": "O 0.00 0.00 0.00; Zn 0.94 -1.27 1.13; Zn -1.69 -0.17 1.00; In 0.54 1.14 -1.62; Zn -0.72 -1.80 -1.18; O -1.10 -2.09 0.90; O 0.04 -0.72 -2.77; O 2.49 -0.20 -1.48; O -1.58 1.61 -1.93; O 0.96 -0.43 2.90; O -3.14 0.34 -0.13; Zn 0.68 3.18 1.14; O 2.47 -2.35 0.76; Zn -2.72 -0.06 -2.20", "imaginary_wavenumber_cm⁻¹": 80, "over_the_lowest_site_eV": {"r²SCAN": 1.25, "HSE06": 1.39, "DD-PBE0": 1.38, "HISS": 1.62, "HSE06, relaxed": 1.4}, "prefactor_from_r²SCAN's_lowest_site_THz": {"100 °C": 470.0, "200 °C": 370.0, "300 °C": 330.0, "400 °C": 310.0}, "share_of_the_network's_resistance_in_r²SCAN": {"100 °C": "0%", "400 °C": "3%"}, "notes": ["Here or in a minimum beside it the film itself has relaxed for good, for which 0.20 eV, from the search, was added to every method's energy."]}, {"step": "the film rearranges about the defect", "top": "a saddle", "sites": ["In2Zn2", "In2Zn2"], "O_moves_Å": 1.25, "film's_change": {"furthest_move": "O by 1.25 Å", "move_over_0.5_Å": "1 O and 1 Zn", "bonds_broken": "1 In–O and 2 Zn–O", "bonds_made": "1 In–O and 1 Zn–O"}, "moving_O's_metals": "Zn at 1.91 Å (4 O), Zn at 1.95 Å (5 O), In at 2.09 Å (5 O)", "atoms_within_3.5_Å_of_the_moving_O_xyz": "O 0.00 0.00 0.00; Zn 1.71 0.66 0.54; Zn -0.42 -1.81 -0.60; In -1.74 0.57 1.01; O -2.30 -1.38 -0.06; O -0.57 -0.32 2.62; O 2.01 -1.95 -0.32; In 0.87 -1.84 1.98; O -0.51 -1.27 -2.53; Zn -0.42 0.72 -2.86; O 1.32 2.17 1.69; O 2.78 0.74 -1.05; O 0.55 2.30 -2.22; In 2.30 -1.07 -2.24; O 2.37 -0.49 2.38; O -2.31 1.31 -2.23", "imaginary_wavenumber_cm⁻¹": 66, "over_the_lowest_site_eV": {"r²SCAN": 1.24, "HSE06": 1.43, "DD-PBE0": 1.44, "HISS": 1.81, "HSE06, relaxed": 1.42}, "prefactor_from_r²SCAN's_lowest_site_THz": {"100 °C": 9400.0, "200 °C": 5900.0, "300 °C": 4600.0, "400 °C": 3900.0}, "share_of_the_network's_resistance_in_r²SCAN": {"100 °C": "0%", "400 °C": "1%"}, "notes": ["Here or in a minimum beside it the film itself has relaxed for good, for which 0.39 eV, from the search, was added to every method's energy."]}, {"step": "O moves into the vacancy", "top": "a saddle", "sites": ["In2Zn2", "In2Zn2"], "O_moves_Å": 1.83, "film's_change": {"furthest_move": "O by 1.83 Å", "move_over_0.5_Å": "2 O", "bonds_broken": "1 In–O and 3 Zn–O", "bonds_made": "2 In–O"}, "moving_O's_metals": "Zn at 1.90 Å (4 O), Zn at 1.94 Å (4 O), Zn at 2.17 Å (5 O)", "atoms_within_3.5_Å_of_the_moving_O_xyz": "O 0.00 0.00 0.00; Zn 1.06 1.35 -0.80; Zn 0.37 -1.60 1.03; Zn -1.68 0.35 1.32; O -1.63 -1.79 1.14; O -0.45 2.00 -1.98; O 2.19 -0.12 -1.82; In 1.09 -1.93 -1.91; In -1.27 0.23 -2.67; O -0.70 1.17 2.85; O -2.72 1.66 0.24; O 1.37 -2.92 -0.06; O 1.30 -1.55 2.70; Zn -1.56 2.93 -0.73; O -2.89 -0.60 -1.71; In 1.17 0.47 3.25", "imaginary_wavenumber_cm⁻¹": 82, "over_the_lowest_site_eV": {"r²SCAN": 1.31, "HSE06": 1.22, "DD-PBE0": 1.22, "HISS": 1.25, "HSE06, relaxed": 1.21}, "prefactor_from_r²SCAN's_lowest_site_THz": {"100 °C": 9.5, "200 °C": 10.0, "300 °C": 11.0, "400 °C": 11.0}, "share_of_the_network's_resistance_in_r²SCAN": {"100 °C": "0%", "400 °C": "0%"}, "sets_the_barrier_in": ["HSE06, relaxed"]}, {"step": "O moves into the vacancy", "top": "a saddle", "sites": ["InZn3", "In2Zn2"], "O_moves_Å": 2.4, "film's_change": {"furthest_move": "O by 2.40 Å", "move_over_0.5_Å": "1 O and 3 Zn", "bonds_broken": "1 In–O and 3 Zn–O", "bonds_made": "2 Zn–O"}, "moving_O's_metals": "Zn at 1.84 Å (4 O), Zn at 1.98 Å (4 O), In at 2.06 Å (5 O)", "atoms_within_3.5_Å_of_the_moving_O_xyz": "O 0.00 0.00 0.00; Zn -1.05 1.39 -0.60; Zn 1.82 -0.26 0.72; In -0.84 -1.82 0.48; O 1.36 -2.18 0.70; O 2.69 0.74 -0.69; O 0.33 2.53 -1.48; O -2.74 -1.14 0.02; In 1.78 0.74 -2.55; O 1.63 -0.27 2.77; Zn 2.03 2.57 -0.28; O -0.86 -1.83 2.61; Zn -0.53 0.07 3.39; O -2.49 2.34 0.40; O -2.27 1.35 -2.26", "imaginary_wavenumber_cm⁻¹": 68, "over_the_lowest_site_eV": {"r²SCAN": 1.24, "HSE06": 1.2, "DD-PBE0": 1.2, "HISS": 1.22, "HSE06, relaxed": 1.21}, "prefactor_from_r²SCAN's_lowest_site_THz": {"100 °C": 1.7, "200 °C": 1.8, "300 °C": 1.8, "400 °C": 1.9}, "share_of_the_network's_resistance_in_r²SCAN": {"100 °C": "0%", "400 °C": "0%"}, "sets_the_barrier_in": ["HSE06", "DD-PBE0"]}, {"step": "one O shifts, by under 1.5 Å", "top": "a saddle", "sites": ["In2Zn3"], "O_moves_Å": 1.39, "film's_change": {"furthest_move": "O by 1.39 Å", "move_over_0.5_Å": "1 O", "bonds_broken": "1 In–O and 1 Zn–O", "bonds_made": "1 In–O"}, "moving_O's_metals": "Zn at 1.92 Å (4 O), Zn at 1.92 Å (4 O), In at 2.04 Å (5 O)", "atoms_within_3.5_Å_of_the_moving_O_xyz": "O 0.00 0.00 0.00; Zn -0.55 1.72 0.65; Zn -1.06 -0.56 -1.50; In 1.53 -1.25 0.51; O 0.44 -1.49 -2.37; O -1.74 0.93 2.14; O -2.95 -0.46 -0.77; O 3.08 0.24 0.06; In -2.76 -0.68 1.33; O -1.59 2.61 -0.84; O 0.93 2.67 1.48; In 2.53 1.11 -1.68; O 2.26 -0.56 2.46; O -1.35 0.49 -3.16", "imaginary_wavenumber_cm⁻¹": 107, "over_the_lowest_site_eV": {"r²SCAN": 1.12, "HSE06": 1.09, "DD-PBE0": 1.1, "HISS": 1.29, "HSE06, relaxed": 1.1}, "prefactor_from_r²SCAN's_lowest_site_THz": {"100 °C": 23.0, "200 °C": 18.0, "300 °C": 16.0, "400 °C": 15.0}, "share_of_the_network's_resistance_in_r²SCAN": {"100 °C": "0%", "400 °C": "0%"}, "sets_the_barrier_in": ["HISS"]}], "long-range_barrier_eV": {"r²SCAN": 1.11, "HSE06": 1.2, "DD-PBE0": 1.2, "HISS": 1.29, "HSE06, relaxed": 1.21}, "its_range_across_methods": {"eV": 0.18, "percent_of_their_mean": 15}, "that_barrier_plus_the_lowest_site's_formation_energy_eV": {"r²SCAN": 2.4, "HSE06": 2.58, "DD-PBE0": 3.19, "HISS": 3.52, "HSE06, relaxed": 2.62}, "plainly_relaxed_vacancies_over_the_lowest_site_in_r²SCAN_eV": {"least": 0.07, "median": 1.61}, "level_(+2/0)_between_the_lowest_forms,_from_the_conduction_edge_eV": {"r²SCAN": 0.88, "HSE06": 0.59, "DD-PBE0": 0.29, "HISS": 0.26, "HSE06, relaxed": 0.57}, "diffusivity": {"100 °C": {"log10_of_D_in_cm²/s": {"r²SCAN": -14.5, "HSE06": -16.8, "DD-PBE0": -16.8, "HISS": -18.4, "HSE06, relaxed": -16.8}, "range_in_decades": 3.9, "log10_of_D_at_the_edge": "the same"}, "200 °C": {"log10_of_D_in_cm²/s": {"r²SCAN": -11.7, "HSE06": -13.6, "DD-PBE0": -13.6, "HISS": -14.8, "HSE06, relaxed": -13.5}, "range_in_decades": 3.1, "log10_of_D_at_the_edge": "the same"}, "300 °C": {"log10_of_D_in_cm²/s": {"r²SCAN": -10.0, "HSE06": -11.5, "DD-PBE0": -11.5, "HISS": -12.5, "HSE06, relaxed": -11.4}, "range_in_decades": 2.5, "log10_of_D_at_the_edge": "the same"}, "400 °C": {"log10_of_D_in_cm²/s": {"r²SCAN": -8.8, "HSE06": -10.0, "DD-PBE0": -10.0, "HISS": -10.9, "HSE06, relaxed": -9.9}, "range_in_decades": 2.1, "log10_of_D_at_the_edge": "the same"}}, "Arrhenius_fit_of_D": {"activation_energy_eV": {"r²SCAN": 0.95, "HSE06": 1.14, "DD-PBE0": 1.13, "HISS": 1.24, "HSE06, relaxed": 1.14}, "log10_of_D0_in_cm²/s": {"r²SCAN": -1.6, "HSE06": -1.5, "DD-PBE0": -1.5, "HISS": -1.6, "HSE06, relaxed": -1.4}}, "notes": ["The defect was undone at 69 minima of charge +2, and gains of up to 0.56 eV were added back at 193 of all 567.", "In the search's r²SCAN a refused minimum lay 0.50 eV (45% of the long-range barrier) under the lowest site, in a film that had relaxed for good, with the gain that was then known added back. It wasn't kept, as its own or a neighbouring minimum's test found a still lower film, though it may not have taken all that gain.", "In the search's r²SCAN a refused minimum lay 0.35 eV (32% of the long-range barrier) under the lowest site, in a film that had relaxed for good, with the gain that was then known added back. It wasn't kept, as its own or a neighbouring minimum's test found a still lower film, though it may not have taken all that gain.", "At 2 of the converged sites and tops the run in relaxed HSE06 failed or moved away, so the HSE06 single point stands in, plus the others' mean change on relaxing."], "run_times": ["rough r²SCAN relaxations of a search, in our DFT code (156 atoms): 37 s on 8 vCPUs (AMD EPYC).", "rough r²SCAN searches for saddles, from guesses or nudged elastic bands, with their descents, in our DFT code, 210 runs (155 atoms): 22 to 160 s each on one H200.", "rough r²SCAN relaxations of a search, in our DFT code, 274 runs (156 atoms): 7 to 47 s each on one H200.", "rough r²SCAN nudged elastic bands with twice the images, and their saddles and descents, in our DFT code, 6 runs (155 atoms): 49 to 108 s each on one H200.", "rough r²SCAN relaxations of a search, in our DFT code, 38 runs (156 atoms): 74 to 925 s each on 4 vCPUs (AMD EPYC, Intel Xeon).", "r²SCAN relaxation and single point, in our DFT code, 9 runs (155 atoms): 11 to 14 s each on one H200.", "single points in HSE06, DD-PBE0, HISS, with the search for lower states, in our DFT code, 20 runs (155 atoms): 33 to 75 s each on one H200.", "HSE06 relaxation and single point, in our DFT code, 9 runs (155 atoms): 17 to 32 s each on one H200.", "the whole cell's rough r²SCAN force constants, by finite differences, in our DFT code, 19 runs (155 atoms): 91 to 139 s each on one H200.", "r²SCAN saddle search and single point, in our DFT code, 11 runs (155 atoms): 11 to 22 s each on one H200.", "HSE06 saddle search and single point, in our DFT code, 11 runs (155 atoms): 23 to 43 s each on one H200.", "the molecule O₂ in each method, in our DFT code (2 atoms): 65 s on one H200.", "r²SCAN saddle search and single point, in our DFT code, 4 runs (155 atoms): 223 to 383 s each on 8 vCPUs (AMD EPYC, Intel Xeon).", "single points in HSE06, DD-PBE0, HISS, with the search for lower states, in our DFT code, 4 runs (155 atoms): 41 to 60 s each on one H100.", "HSE06 saddle search and single point, in our DFT code, 4 runs (155 atoms): 28 to 41 s each on one H100.", "the whole cell's rough r²SCAN force constants, by finite differences, in our DFT code, 4 runs (155 atoms): 100 to 138 s each on one H100."]}